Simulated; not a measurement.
{"material": "amorphous Si₁₈Ge₁₂Te₃₉.₉Se₃₀.₁", "family": "chalcogenide glasses", "design": {"Ge": 12, "As": 0, "Sb": 0, "Si": 18, "Ga": 0, "chalcogens": {"Te": 57, "Se": 43}}, "nominal_atomic_percent": {"Si": 18, "Ge": 12, "Te": 39.9, "Se": 30.1}, "method": "One small cell of this glass, which a learned potential quenched from the melt. r²SCAN-D3 in the DFT code relaxed the atoms without spin, in a cell whose volume the potential had set, and HSE06 was run on the result. A gap lies between a cell's highest filled and lowest empty levels at Γ. The gap without tail states leaves about four orbitals per hundred atoms out of each band. The formation energy is from the elements' crystals, with no correction. The quench is many orders of magnitude faster than any real melt's, and the glass has no hydrogen or pores, so a deposited film may be denser or lighter. This composition may crystallise or unmix when it is really melted. In tests r²SCAN-D3 lowered the potential's resting cells by 20 to 75 meV/atom, so the potential's structures are approximate.", "check_against_measurements": "None of these values has been checked against measurements.", "atoms_in_the_cell": {"Ge": 9, "Se": 24, "Si": 15, "Te": 32}, "shows_crystalline_order": false, "formation_energy_ev_per_atom": -0.108, "r2scan_gap_ev": 0.48, "r2scan_gap_without_tail_states_ev": 1.304, "hse06_gap_ev": 0.89, "hse06_gap_without_tail_states_ev": 1.747, "relaxation": {"converged": true, "steps": 17, "energy_change_ev": -1.657, "largest_force_left_ev_per_angstrom": 0.058}, "structure_from_the_learned_potential": {"cubic_cell_side_angstrom": 14.06, "positions_angstrom": {"Ge": [[2.655, 2.338, 4.121], [9.857, 8.999, 0.053], [7.084, 7.256, 7.887], [1.261, 8.051, 9.248], [12.13, 2.357, 7.691], [11.897, 9.522, 8.095], [7.646, 3.695, 6.767], [10.965, 6.081, 0.549], [8.142, 11.616, 13.69]], "Se": [[10.951, 7.424, 8.754], [0.922, 8.268, 3.545], [3.567, 8.277, 9.865], [3.553, 3.7, 9.985], [1.68, 10.886, 5.685], [13.556, 5.293, 3.222], [1.028, 7.168, 7.041], [10.512, 11.273, 13.884], [7.771, 1.082, 12.094], [10.204, 11.183, 8.493], [6.513, 2.442, 4.988], [6.097, 4.909, 12.671], [13.815, 3.699, 6.394], [5.531, 5.441, 7.244], [7.281, 7.367, 10.252], [0.708, 6.51, 10.997], [12.273, 9.426, 5.733], [9.52, 0.587, 8.798], [1.259, 0.186, 13.601], [2.892, 1.617, 6.397], [12.863, 3.073, 11.94], [4.536, 0.805, 12.549], [3.48, 11.279, 12.219], [6.567, 2.196, 8.442]], "Si": [[2.871, 6.971, 11.614], [3.041, 1.558, 0.036], [2.479, 10.274, 14.024], [5.876, 4.13, 3.61], [1.456, 10.481, 3.436], [2.784, 13.467, 12.074], [13.12, 3.336, 4.297], [10.912, 2.938, 1.495], [7.091, 5.132, 10.621], [0.45, 8.943, 5.691], [9.526, 1.717, 10.815], [5.625, 4.104, 9.131], [11.301, 13.163, 8.875], [11.494, 1.243, 12.058], [3.93, 4.877, 11.901]], "Te": [[7.532, 12.663, 11.404], [10.63, 7.972, 2.307], [9.412, 6.997, 6.72], [14.022, 10.476, 14.014], [4.125, 0.962, 2.351], [5.802, 9.409, 7.184], [3.442, 4.809, 3.869], [3.554, 11.014, 2.152], [7.19, 13.022, 1.577], [10.688, 2.707, 4.012], [12.841, 13.848, 7.037], [7.256, 6.137, 3.849], [3.116, 7.803, 14.0], [13.025, 4.358, 0.823], [11.057, 0.647, 0.439], [10.962, 7.408, 12.387], [2.103, 13.842, 9.679], [9.5, 4.239, 10.415], [9.007, 4.331, 0.626], [12.5, 13.177, 11.099], [2.481, 4.022, 13.834], [6.148, 2.836, 1.447], [4.285, 13.569, 6.094], [4.356, 12.619, 8.689], [7.282, 9.173, 13.893], [13.654, 11.788, 2.354], [7.888, 12.575, 5.534], [9.354, 13.018, 3.251], [0.358, 1.461, 3.24], [13.982, 2.658, 9.667], [13.972, 10.243, 9.498], [7.228, 9.989, 4.922]]}}, "structure_relaxed_by_dft": {"cubic_cell_side_angstrom": 14.06, "positions_angstrom": {"Ge": [[2.791, 2.166, 4.019], [9.642, 9.197, 0.232], [7.211, 7.019, 7.59], [1.194, 8.2, 9.119], [12.343, 2.393, 7.889], [11.821, 9.64, 8.1], [7.779, 3.034, 6.983], [10.647, 6.236, 0.741], [8.094, 11.976, 13.934]], "Se": [[10.997, 7.463, 8.614], [0.715, 8.458, 3.486], [3.484, 8.391, 9.773], [3.533, 4.004, 9.882], [1.559, 11.139, 5.582], [13.212, 5.416, 3.654], [1.053, 7.419, 6.874], [10.424, 11.367, 13.847], [7.785, 1.345, 12.339], [10.191, 11.206, 8.868], [6.757, 1.921, 4.941], [6.021, 5.192, 12.645], [0.086, 3.374, 6.387], [5.976, 4.949, 7.16], [7.205, 7.356, 9.957], [0.622, 6.651, 10.852], [12.146, 9.715, 5.734], [9.5, 0.66, 8.995], [1.266, 0.176, 13.464], [2.901, 1.135, 6.192], [12.929, 3.281, 11.847], [4.454, 1.078, 12.321], [3.505, 11.422, 12.117], [6.348, 1.854, 8.724]], "Si": [[2.763, 7.135, 11.56], [2.937, 1.694, 13.878], [2.444, 10.506, 13.951], [6.133, 3.793, 3.811], [1.316, 10.659, 3.365], [2.797, 13.599, 11.862], [13.21, 3.211, 4.374], [10.928, 2.927, 1.678], [7.072, 5.169, 10.607], [0.318, 9.197, 5.626], [9.537, 1.845, 10.96], [5.699, 3.917, 9.217], [11.271, 13.239, 9.029], [11.584, 1.446, 12.076], [3.846, 5.059, 11.876]], "Te": [[7.374, 12.993, 11.678], [10.378, 8.097, 2.495], [9.576, 6.778, 6.524], [13.967, 10.392, 14.055], [4.199, 0.953, 2.021], [5.503, 8.783, 6.666], [3.71, 4.555, 4.125], [3.455, 11.144, 2.114], [7.8, 13.548, 1.915], [10.793, 2.461, 4.143], [12.742, 13.84, 7.13], [7.464, 5.852, 3.909], [3.2, 8.092, 13.844], [12.836, 4.738, 1.237], [11.45, 0.818, 0.487], [10.637, 7.509, 12.576], [2.017, 13.781, 9.461], [9.463, 4.347, 10.48], [9.061, 4.152, 0.549], [12.394, 13.282, 11.312], [2.425, 4.152, 13.807], [6.126, 2.864, 1.417], [4.872, 13.528, 6.314], [3.88, 11.933, 8.392], [7.088, 9.578, 0.002], [13.564, 11.96, 2.194], [8.161, 11.557, 5.591], [9.637, 12.08, 3.389], [0.489, 1.766, 2.797], [0.223, 2.492, 9.831], [13.976, 10.417, 9.349], [6.802, 9.441, 4.404]]}}, "run_times": ["a learned potential's quench at 0.5 K/ps in LAMMPS, 4 melts to a run, 4 runs (399 to 401 atoms): 3,980 to 7,188 s each on 4 vCPUs (AMD EPYC, Intel Xeon).", "a learned potential's quench of 6 small cells in LAMMPS (80 atoms): 195 s on 4 vCPUs (AMD EPYC).", "r²SCAN-D3 relaxation, 6 runs (78 to 81 atoms): 187 to 409 s each on 16 vCPUs (AMD EPYC, Intel Xeon).", "r²SCAN-D3 single point, 6 runs (78 to 81 atoms): 9 to 17 s each on 16 vCPUs (AMD EPYC).", "HSE06 single point, 6 runs (78 to 81 atoms): 42 to 107 s each on 16 vCPUs (AMD EPYC, Intel Xeon)."]}